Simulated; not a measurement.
{"formula": "Y4Ir3Ag", "space_group": "R-3m", "property": "orbital make-up of the electronic states", "method": {"name": "r²SCAN, with Löwdin's projections of the states", "program": "our DFT code", "known_error": "In our tests on 61 crystals, our DFT code and VASP agreed within 0.05 eV on a centre and 1 point on a share nine times in ten, but another choice of orbitals often changes a share by 10 to 60% of itself, and typically moves a centre by 0.1 eV, or by 0.3 for an early metal's d and 0.7 for a metal's p."}, "notes": ["Our DFT code projects the states on free atoms' orbitals, made orthogonal by Löwdin's method, and our own script averages over energy, so counts and shares are approximate.", "A shell's centre is the mean energy of the middle 80% of its filled states, over all its element's atoms, and its marks are the means around their 10% and 90% points. Its count includes its share of the bonds, so a formally empty shell has one too.", "Energies are from the Fermi level, and states are counted down to −12 eV, or −17 for Y 4d. A shell may have gaps between its marks, so its centre is a mean and needn't be a level. Weight in a distant band can pull a mark far out, and the centre too.", "Densities of states are of both spins, and are converged to about 5%, except beside narrow peaks and in dips. Those at the Fermi level are averaged over about 0.1 eV, so beside a steep edge they take in its tail.", "The rest of the states lies in shells that aren't named, such as most elements' outer s, or in no orbital, as between the atoms. Most metals' empty p shells aren't projected on, so their neighbours' counts and shares take in part of that weight.", "The d shell of Y is wide enough to take in part of the neighbours' states, so its weight in the filled states and at the Fermi level can be too high.", "These states are calculated without spin–orbit coupling, which would split Ir 5d."], "structure": {"cell": {"a": 4.883, "c": 24.024}, "sites": [["Y", "6c", 0, 0, 0.1217], ["Y", "6c", 0, 0, 0.3724], ["Ir", "3a", 0, 0, 0], ["Ir", "6c", 0, 0, 0.249], ["Ag", "3b", 0, 0, 0.5]], "relaxed_in": "r²SCAN", "starting_structure": "a guess, made by putting other elements into another crystal's structure, and relaxing or resizing it with learned potentials"}, "values": {"filled_shells": {"Y 4d": {"electrons_per_atom": 2.1, "centre_eV": -2.62, "lower_mark_eV": -4.7, "upper_mark_eV": -0.6}, "Ir 5d": {"electrons_per_atom": 8.1, "centre_eV": -2.46, "lower_mark_eV": -3.6, "upper_mark_eV": -1.4}, "Ag 4d": {"electrons_per_atom": 9.7, "centre_eV": -5.51, "lower_mark_eV": -5.7, "upper_mark_eV": -4.8}}, "states_at_the_fermi_level_per_eV_per_atom": 0.47, "mean_states_per_eV_per_atom_in_ranges_from_the_fermi_level": {"−1.5 to 0 eV": 0.49, "−0.3 to 0 eV": 0.48, "0 to 0.3 eV": 0.41, "0 to 1.5 eV": 0.56}, "shares_at_the_fermi_level_percent": {"Y 4d": 44, "Ir 5d": 26, "Ag 4d": 2, "the rest": 28}, "states_at_the_fermi_level_per_eV_per_atom_of_its_element": {"Y 4d": 0.42, "Ir 5d": 0.32, "Ag 4d": 0.072}}, "ground_state": {"method": "r²SCAN", "program": "our DFT code", "energy_above_hull_meV_per_atom": 0, "magnetic_order": "none"}, "notes_on_the_results": {"notes": ["Within 1.5 eV of the Fermi level the density of states, per eV and atom and averaged over about 0.1 eV, is highest (0.87) at +1.15 eV. Within 1.5 eV of the Fermi level it is lowest (0.25) at −0.55 eV."]}, "run_times": {"this_property": ["Our DFT code, r²SCAN single point with density of states (8 atoms, 9×9×9 k-mesh, 16×16×16 k-mesh for the density of states): 25 s on 16 vCPUs (AMD EPYC)."]}}